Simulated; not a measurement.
{"formula": "Y3Au4In7", "space_group": "C2/m", "property": "plasma frequency and Fermi velocity", "method": {"name": "r²SCAN", "program": "The DFT code and BoltzTraP2 26.3.1", "known_error": "In our tests on 28 metals, its plasma frequencies missed the measured ones by 13% in the median and were mostly too high, most of all in the magnets Fe and FeSn, at 1.7 and 2.6 times the measured."}, "notes": ["BoltzTraP2 interpolated the bands from 1453 irreducible k-points. The sums over the Fermi surface are at 300 K, without spin–orbit coupling. The plasma frequency is Drude's, unscreened. All electrons are taken to have one mean free path λ, which isn't calculated. Correlations that make electrons heavier are left out."], "values": {"plasma_frequency_eV": 3.69, "rms_fermi_velocity_1e5_m_per_s": 6.16, "resistivity_times_mean_free_path_1e-16_ohm_m2": 23.4, "lowest_plasma_frequency_eV": 2.7, "highest_plasma_frequency_eV": 4.67, "resistivity_times_mean_free_path_along_best_axis_1e-16_ohm_m2": 15.0, "resistivity_times_mean_free_path_along_worst_axis_1e-16_ohm_m2": 40.1}, "structure": {"cell": {"a": 17.129, "b": 4.432, "c": 10.61, "beta": 127.47}, "sites": [["Y", "2a", 0, 0, 0], ["Y", "4i", 0.3079, 0, 0.3003], ["Au", "4i", 0.1269, 0, 0.838], ["Au", "4i", 0.3519, 0, 0.7498], ["In", "2c", 0, 0, 0.5], ["In", "4i", 0.1666, 0, 0.4356], ["In", "4i", 0.3264, 0, 0.9746], ["In", "4i", 0.4908, 0, 0.6971]], "relaxed_in": "r²SCAN", "starting_structure": "a guess, made by putting other elements into a known structure and scaling its cell"}, "ground_state": {"method": "r²SCAN", "program": "dft", "energy_above_hull_meV_per_atom": 37, "magnetic_order": "none"}, "notes_on_the_results": {"notes": ["The plasma frequency is 4.67 eV along b, 3.44 at 14° from c and 2.70 at 14° from the normal to the bc plane, with a root mean square of 3.69. On their own k-mesh, these sums have 0.31 states per eV and atom at the Fermi level.", "The resistivity times λ is 15.0 × 10⁻¹⁶ Ω m² along b, 27.3 at 17° from c and 40.1 at 17° from the normal to the bc plane, with a harmonic mean of 23.4."]}, "run_times": {"this_property": ["r²SCAN single point with band energies, 8 runs (14 atoms, 135 k-points): from 21 s (bands at 473 k-points) to 61 s (bands at 320 k-points) on 16 vCPUs, summing to 4.9 min.", "BoltzTraP2, band interpolation and Boltzmann transport, 4 runs (14 atoms, 8 bands): from 3 s (85 irreducible k-points) to 11 s (1,453 irreducible k-points) on 4 vCPUs (AMD EPYC), summing to 23 s.", "Together these used 80 vCPU-minutes."]}}